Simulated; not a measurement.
{"material": "R-3m Y₂C(0001) on R-3m Bi₂Te₃(0001)", "family": "metals on semiconductors and insulators", "design": {"substrate": "Bi2Te3", "film": "Y2C", "fit": 1}, "method": "One abrupt interface between two stoichiometric slabs in vacuum, at 0 K, with the film strained to the substrate. Indices are on the axes of each space group's standard setting. Each crystal was relaxed beforehand in r²SCAN+rVV10 in VASP. The learned potential PET-MAD ranked its faces and endings, and with D3 chose the arrangement, and but for magnetic metals and some other magnets set the film's thinning and inner displacements and each slab's far face, which DFT holds as they are. r²SCAN+rVV10 in our DFT code (PAW, 480 eV, dipole correction) relaxed up to 6 Å on each side of the interface, and the same atoms of each slab alone, for up to three pairs of endings. The values are those of the pair with the highest work of separation less the cost of its two cuts, which is the potential's less what the bare slabs gain in DFT. Band edges are those of the unstrained bulk crystals in HSE06, plus any spin–orbit shift, lined up by the atoms' potentials in each slab's middle, and followed to the interface along any field there. The spin–orbit shifts of Bi₂Te₃ are HSE06's own, on that build. They're how far the whole zone's edges move, against the mean potential, when the coupling is turned on.", "check_against_measurements": {"summary": "The barriers were compared with published measurements on 249 pairs, whatever face was measured and with a pair's two barriers related by its measured gap, and were 0.45 eV off for electrons and 0.53 for holes (root mean square), with the largest misses on wide gaps. Their differences between two substrates under one metal beat predicting none, though for electrons only narrowly without the gaps of over 5 eV, but those between two metals on one substrate didn't: they were 0.44 eV off against 0.38, though 70% of those measured at 0.2 eV or more had the right sign. The works were compared with those of 62 pairs, mostly from liquid drops on ceramics or glass and then raised by 28% (the median by which the solid metals' calculated surface energies exceed their liquids' measured surface tensions), and were 0.76 J/m² too high on average, most of all on nitrides, SiC and diamond, and their differences were worse than predicting none (1.04 against 0.54 J/m²). The dipole is unchecked. Where two metals' barriers were calculated to differ by 0.65 eV or more, the measured difference was typically a third of that, so a ranking of metals is the calculation's, and may not hold in real contacts. The 25 electron barriers that were calculated at 0.6 eV or less, with 1.5 eV or more for holes, were 0.5 eV too low on average. About a fifth of the library was added after this comparison: most of its magnets, ordered alloys and semimetals, every crystal of over 24 atoms, and those with Pr, Nd or a noble gas. Eleven electron barriers with those metals, seven of them Cr's, were then 0.77 eV off, or 0.43 without Cr on BN, which was 2.2 eV too low. Three more were stopped unfinished.", "properties": {"electron barrier": {"bar": "missed, with an error in a change of substrate of 0.63 eV, against a bar of 0.40 and 1.31 for predicting no change", "least_change_taken_as_resolved": "0.65 eV"}, "hole barrier": {"bar": "missed, with an error in a change of substrate of 0.80 eV, against a bar of 0.40 and 1.71 for predicting no change", "least_change_taken_as_resolved": "0.8 eV"}}, "failed": {"a barrier's change between two metals on one substrate": "an error of 0.44 eV, against a bar of 0.40 and 0.38 for predicting no change", "work of separation": "an error in a change of 1.04 J/m², against a bar of 0.45 and 0.54 for predicting no change"}}, "known_limit": "Against measurements of liquid metals on crystals with a gap, this method's works of separation did worse than predicting no change. They are those of ideal, clean faces, and can be many times the measured ones, above all on diamond, SiC and nitrides. Our DFT code often warns that a k-mesh, which is shifted off Γ, lacks the crystal's symmetry. For 107 bulk crystals with that warning, the HSE06 gaps were within 0.1 eV of VASP's. Its effect on the slabs is untested.", "warnings": ["Nothing tests how far the two crystals would react in time, or whether this interface could be grown. Other faces, endings or oxygen contents can give very different values."], "caution": "Some of these results are doubtful; see the notes after them.", "substrate": {"formula": "Bi2Te3", "space_group": "R-3m", "lattice_lengths_A": [4.393, 4.393, 31.582], "face": "(0001)", "cells_in_the_ending": 1, "outer_planes_before_relaxing": "Te, Bi at 1.7 Å", "on_the_relaxed_bare_face": "each element's outermost atom lies at a depth of 0.0 Å for Te and 1.7 Å for Bi", "hse06_gap_eV": 0.08, "r2scan_rvv10_gap_without_spin_orbit_coupling_eV": 0.72, "spin_orbit_coupling_included": true, "bare_ionisation_energy_eV": 5.3, "bare_electron_affinity_eV": 5.21}, "film": {"formula": "Y2C", "space_group": "R-3m", "lattice_lengths_A": [3.61, 3.61, 18.305], "face": "(0001)", "cells_in_the_ending": 1, "outer_planes_before_relaxing": "Y, C at 1.3 Å, Y at 2.7 Å", "on_the_relaxed_bare_face": "each element's outermost atom lies at a depth of 0.0 Å for Y and 1.2 Å for C", "note": "The lattice lengths are the unstrained crystal's, and the bare levels the strained film's.", "bare_work_function_eV": null}, "fit": "13 cells of Y₂C(0001) on 9 of Bi₂Te₃(0001), with [7-5-20] along [1-210], in 150.4 Å² and 213 atoms; the film is strained by +1.2% and +1.2% in the plane and −0.6% along its normal", "values": {"electron_barrier_eV": null, "hole_barrier_eV": null, "work_of_separation_J_per_m2": 1.93, "shortest_distance_across_A": 2.91, "interface_dipole_eV": null}, "standard_errors": {"electron_barrier_eV": null, "hole_barrier_eV": null, "interface_dipole_eV": null}, "definitions": {"electron_barrier_eV": "The substrate's conduction edge less the Fermi level.", "hole_barrier_eV": "The Fermi level less the substrate's valence edge.", "work_of_separation_J_per_m2": "The energy to part the interface into two relaxed slabs, with the film still strained.", "shortest_distance_across_A": "The shortest distance between an atom of the substrate and one of the film.", "interface_dipole_eV": "How far joining raises the film's levels against the substrate's, from where a common vacuum level puts them.", "standard_errors": "Rough allowances for tied endings, a field in a slab, charge in r²SCAN's bands or a semimetal's gap on the k-mesh. They aren't statistical, and leave out the method's own error."}, "search": ["the learned potential PET-MAD, with D3's dispersion, relaxed 32 placings, and has a work of separation of 1.97 J/m² for this one", "Bi₂Te₃ ends, before relaxing and in one cell of its face, in Te, Bi at 1.7 Å", "Y₂C ends, before relaxing and in one cell of its face, in Y, C at 1.3 Å, Y at 2.7 Å"], "other_endings": [], "bonding": "shortest distance across 2.91 Å (Y–Te, the film's atom first); contacts within 1.17 times their covalent radii and 0.7 Å of both atoms' shortest: Y–Te 17.3 per nm² at 2.91–3.71 Å, Y–Bi 2.7 per nm² at 3.29–3.38 Å", "structure": {"cell_A": [[13.18, 0.0, 0.0], [-6.59, 11.414, 0.0], [0.0, 0.0, 53.76]], "symbols": "Te Bi Te Bi Te Te Bi Te Bi Te Te Bi Te Bi Te Te Bi Te Bi Te Te Bi Te Bi Te Te Bi Te Bi Te Te Bi Te Bi Te Te Bi Te Bi Te Te Bi Te Bi Te Te Bi Te Bi Te Te Bi Te Bi Te Te Bi Te Bi Te Te Bi Te Bi Te Te Bi Te Bi Te Te Bi Te Bi Te Te Bi Te Bi Te Te Bi Te Bi Te Te Bi Te Bi Te Te Bi Te Bi Te Te Bi Te Bi Te Te Bi Te Bi Te Te Bi Te Bi Te Te Bi Te Bi Te Te Bi Te Bi Te Te Bi Te Bi Te Te Bi Te Bi Te Te Bi Te Bi Te Y C Y Y C Y Y C Y Y C Y Y C Y Y C Y Y C Y Y C Y Y C Y Y C Y Y C Y Y C Y Y C Y Y C Y Y C Y Y C Y Y C Y Y C Y Y C Y Y C Y Y C Y Y C Y Y C Y Y C Y Y C Y Y C Y", "substrate_atoms": 135, "positions_from_the_learned_potential_A": [[0.01, 0.0, 6.88], [2.2, 1.27, 8.59], [0.0, 2.54, 10.65], [0.0, 0.0, 12.69], [2.2, 1.27, 14.41], [0.0, 2.54, 17.42], [2.2, 3.8, 19.14], [2.2, 1.27, 21.18], [0.0, 2.54, 23.21], [2.2, 3.8, 24.93], [2.2, 1.27, 27.95], [-0.0, 2.54, 29.66], [13.14, 0.06, 31.88], [2.34, 1.33, 35.46], [-0.52, 3.49, 35.85], [-2.19, 3.81, 6.88], [0.01, 5.08, 8.59], [-2.19, 6.34, 10.65], [-2.2, 3.8, 12.69], [-0.0, 5.07, 14.41], [-2.2, 6.34, 17.42], [-0.0, 7.61, 19.14], [-0.0, 5.07, 21.18], [-2.2, 6.34, 23.21], [-0.0, 7.61, 24.93], [0.0, 5.07, 27.95], [-2.2, 6.34, 29.66], [-2.21, 3.94, 31.96], [0.06, 5.47, 33.51], [-2.65, 6.66, 35.69], [-4.39, 7.61, 6.88], [-2.19, 8.88, 8.59], [-4.39, 10.15, 10.65], [-4.39, 7.61, 12.69], [-2.2, 8.88, 14.41], [-4.39, 10.15, 17.42], [-2.2, 11.41, 19.14], [-2.2, 8.88, 21.18], [-4.39, 10.15, 23.21], [-2.2, 11.41, 24.93], [-2.2, 8.88, 27.95], [-4.39, 10.15, 29.66], [-4.35, 7.61, 31.67], [-2.97, 9.95, 35.36], [7.13, 10.15, 35.98], [4.4, 0.0, 6.88], [6.6, 1.27, 8.59], [4.4, 2.54, 10.65], [4.39, 0.0, 12.69], [6.59, 1.27, 14.41], [4.39, 2.54, 17.42], [6.59, 3.8, 19.14], [6.59, 1.27, 21.18], [4.39, 2.54, 23.21], [6.59, 3.8, 24.93], [6.59, 1.27, 27.95], [4.39, 2.54, 29.66], [4.45, 0.04, 31.76], [6.58, 1.01, 33.56], [5.01, 2.63, 35.74], [2.2, 3.81, 6.88], [4.4, 5.08, 8.59], [2.2, 6.34, 10.65], [2.2, 3.8, 12.69], [4.39, 5.07, 14.41], [2.2, 6.34, 17.42], [4.39, 7.61, 19.14], [4.39, 5.07, 21.18], [2.2, 6.34, 23.21], [4.39, 7.61, 24.93], [4.39, 5.07, 27.95], [2.2, 6.34, 29.66], [2.05, 3.78, 31.94], [4.32, 4.92, 33.66], [2.32, 6.52, 35.65], [0.01, 7.61, 6.88], [2.2, 8.88, 8.59], [0.0, 10.15, 10.65], [0.0, 7.61, 12.69], [2.2, 8.88, 14.41], [0.0, 10.15, 17.42], [2.2, 11.41, 19.14], [2.2, 8.88, 21.18], [0.0, 10.15, 23.21], [2.2, 11.41, 24.93], [2.2, 8.88, 27.95], [-0.0, 10.15, 29.66], [0.04, 7.74, 31.63], [2.95, 9.03, 33.72], [0.02, 9.99, 35.61], [8.79, 0.0, 6.88], [10.99, 1.27, 8.59], [8.79, 2.54, 10.65], [8.79, 0.0, 12.69], [10.98, 1.27, 14.41], [8.79, 2.54, 17.42], [10.98, 3.8, 19.14], [10.98, 1.27, 21.18], [8.79, 2.54, 23.21], [10.98, 3.8, 24.93], [10.98, 1.27, 27.95], [8.79, 2.54, 29.66], [9.0, 0.07, 31.89], [11.07, 1.53, 33.85], [8.75, 2.87, 35.66], [6.6, 3.81, 6.88], [8.79, 5.08, 8.59], [6.59, 6.34, 10.65], [6.59, 3.8, 12.69], [8.79, 5.07, 14.41], [6.59, 6.34, 17.42], [8.79, 7.61, 19.14], [8.79, 5.07, 21.18], [6.59, 6.34, 23.21], [8.79, 7.61, 24.93], [8.79, 5.07, 27.95], [6.59, 6.34, 29.66], [6.59, 3.75, 31.87], [8.67, 5.35, 33.69], [6.34, 6.31, 35.64], [4.4, 7.61, 6.88], [6.6, 8.88, 8.59], [4.4, 10.15, 10.65], [4.39, 7.61, 12.69], [6.59, 8.88, 14.41], [4.39, 10.15, 17.42], [6.59, 11.41, 19.14], [6.59, 8.88, 21.18], [4.39, 10.15, 23.21], [6.59, 11.41, 24.93], [6.59, 8.88, 27.95], [4.39, 10.15, 29.66], [4.35, 7.27, 31.6], [6.07, 8.94, 33.45], [3.56, 10.74, 36.08], [9.37, 1.21, 46.88], [8.86, 3.26, 45.61], [10.89, 2.68, 44.23], [8.86, 3.3, 40.73], [10.92, 2.63, 39.5], [9.37, 1.21, 38.22], [6.84, 3.85, 46.88], [6.33, 5.9, 45.61], [8.36, 5.31, 44.23], [6.39, 5.88, 40.7], [8.39, 5.3, 39.31], [6.83, 3.87, 37.99], [5.82, 0.34, 46.88], [5.31, 2.38, 45.61], [7.35, 1.8, 44.23], [5.36, 2.42, 40.77], [7.31, 1.81, 39.4], [5.77, 0.35, 38.08], [4.3, 6.48, 46.88], [3.79, 8.53, 45.61], [5.82, 7.94, 44.23], [3.78, 8.47, 40.83], [5.86, 7.9, 39.46], [4.33, 6.47, 38.1], [3.29, 2.97, 46.88], [2.78, 5.02, 45.61], [4.81, 4.43, 44.23], [2.8, 5.03, 40.79], [4.81, 4.45, 39.41], [3.25, 2.93, 38.21], [-4.32, 10.87, 46.88], [1.76, 1.51, 45.61], [3.8, 0.92, 44.23], [1.81, 1.5, 40.94], [3.83, 0.94, 39.56], [-4.26, 10.89, 38.29], [1.77, 9.12, 46.88], [1.26, 11.16, 45.61], [3.29, 10.58, 44.23], [1.22, 11.17, 40.8], [3.26, 10.55, 39.66], [1.78, 9.12, 38.12], [0.75, 5.6, 46.88], [0.24, 7.65, 45.61], [2.28, 7.07, 44.23], [0.26, 7.63, 40.74], [2.28, 7.04, 39.45], [0.73, 5.52, 38.11], [-0.26, 2.09, 46.88], [-0.77, 4.14, 45.61], [1.26, 3.55, 44.23], [-0.78, 4.14, 40.8], [1.26, 3.53, 39.52], [-0.18, 1.96, 38.29], [5.32, 9.99, 46.88], [11.39, 0.63, 45.61], [0.25, 0.04, 44.23], [11.37, 0.62, 40.93], [0.27, 0.01, 39.72], [5.35, 9.98, 38.35], [-1.78, 8.24, 46.88], [-2.29, 10.29, 45.61], [-0.26, 9.7, 44.23], [-2.23, 10.26, 40.83], [-0.25, 9.71, 39.46], [-1.75, 8.29, 38.08], [10.38, 4.73, 46.88], [-3.31, 6.77, 45.61], [-1.27, 6.19, 44.23], [-3.26, 6.72, 40.69], [-1.24, 6.16, 39.4], [10.44, 4.63, 37.99], [7.85, 7.36, 46.88], [7.34, 9.41, 45.61], [-3.81, 8.82, 44.23], [7.41, 9.32, 40.87], [-3.76, 8.79, 39.49], [7.94, 7.42, 38.01]], "relaxed_positions_A": [[0.01, 0.0, 6.88], [2.2, 1.27, 8.59], [0.0, 2.54, 10.65], [0.0, 0.0, 12.69], [2.2, 1.27, 14.41], [0.0, 2.54, 17.42], [2.2, 3.8, 19.14], [2.2, 1.27, 21.18], [0.0, 2.54, 23.21], [2.2, 3.8, 24.93], [2.2, 1.27, 27.95], [0.0, 2.54, 29.66], [13.16, 0.09, 31.82], [2.32, 1.31, 35.5], [-0.5, 3.44, 35.79], [-2.19, 3.81, 6.88], [0.01, 5.08, 8.59], [-2.19, 6.34, 10.65], [-2.2, 3.8, 12.69], [0.0, 5.07, 14.41], [-2.2, 6.34, 17.42], [0.0, 7.61, 19.14], [0.0, 5.07, 21.18], [-2.2, 6.34, 23.21], [0.0, 7.61, 24.93], [0.0, 5.07, 27.95], [-2.2, 6.34, 29.66], [-2.19, 3.92, 31.94], [0.03, 5.47, 33.5], [-2.41, 6.6, 35.57], [-4.39, 7.61, 6.88], [-2.19, 8.88, 8.59], [-4.39, 10.15, 10.65], [-4.39, 7.61, 12.69], [-2.2, 8.88, 14.41], [-4.39, 10.15, 17.42], [-2.2, 11.41, 19.14], [-2.2, 8.88, 21.18], [-4.39, 10.15, 23.21], [-2.2, 11.41, 24.93], [-2.2, 8.88, 27.95], [-4.39, 10.15, 29.66], [-4.38, 7.62, 31.65], [-3.04, 9.89, 35.41], [7.03, 10.27, 35.94], [4.4, 0.0, 6.88], [6.6, 1.27, 8.59], [4.4, 2.54, 10.65], [4.39, 0.0, 12.69], [6.59, 1.27, 14.41], [4.39, 2.54, 17.42], [6.59, 3.8, 19.14], [6.59, 1.27, 21.18], [4.39, 2.54, 23.21], [6.59, 3.8, 24.93], [6.59, 1.27, 27.95], [4.39, 2.54, 29.66], [4.45, 0.03, 31.72], [6.59, 1.0, 33.53], [5.0, 2.66, 35.72], [2.2, 3.81, 6.88], [4.4, 5.08, 8.59], [2.2, 6.34, 10.65], [2.2, 3.8, 12.69], [4.39, 5.07, 14.41], [2.2, 6.34, 17.42], [4.39, 7.61, 19.14], [4.39, 5.07, 21.18], [2.2, 6.34, 23.21], [4.39, 7.61, 24.93], [4.39, 5.07, 27.95], [2.2, 6.34, 29.66], [2.09, 3.76, 31.9], [4.33, 4.9, 33.57], [2.34, 6.46, 35.63], [0.01, 7.61, 6.88], [2.2, 8.88, 8.59], [0.0, 10.15, 10.65], [0.0, 7.61, 12.69], [2.2, 8.88, 14.41], [0.0, 10.15, 17.42], [2.2, 11.41, 19.14], [2.2, 8.88, 21.18], [0.0, 10.15, 23.21], [2.2, 11.41, 24.93], [2.2, 8.88, 27.95], [0.0, 10.15, 29.66], [0.03, 7.74, 31.63], [3.01, 9.05, 33.72], [-0.05, 9.98, 35.61], [8.79, 0.0, 6.88], [10.99, 1.27, 8.59], [8.79, 2.54, 10.65], [8.79, 0.0, 12.69], [10.98, 1.27, 14.41], [8.79, 2.54, 17.42], [10.98, 3.8, 19.14], [10.98, 1.27, 21.18], [8.79, 2.54, 23.21], [10.98, 3.8, 24.93], [10.98, 1.27, 27.95], [8.79, 2.54, 29.66], [8.97, 0.09, 31.85], [11.11, 1.51, 33.8], [8.75, 2.84, 35.63], [6.6, 3.81, 6.88], [8.79, 5.08, 8.59], [6.59, 6.34, 10.65], [6.59, 3.8, 12.69], [8.79, 5.07, 14.41], [6.59, 6.34, 17.42], [8.79, 7.61, 19.14], [8.79, 5.07, 21.18], [6.59, 6.34, 23.21], [8.79, 7.61, 24.93], [8.79, 5.07, 27.95], [6.59, 6.34, 29.66], [6.62, 3.74, 31.86], [8.73, 5.35, 33.71], [6.38, 6.35, 35.59], [4.4, 7.61, 6.88], [6.6, 8.88, 8.59], [4.4, 10.15, 10.65], [4.39, 7.61, 12.69], [6.59, 8.88, 14.41], [4.39, 10.15, 17.42], [6.59, 11.41, 19.14], [6.59, 8.88, 21.18], [4.39, 10.15, 23.21], [6.59, 11.41, 24.93], [6.59, 8.88, 27.95], [4.39, 10.15, 29.66], [4.36, 7.31, 31.56], [6.1, 8.96, 33.43], [3.48, 10.76, 36.07], [9.35, 1.18, 46.8], [8.84, 3.23, 45.53], [10.88, 2.64, 44.15], [8.84, 3.29, 40.74], [10.9, 2.64, 39.46], [9.34, 1.22, 38.24], [6.82, 3.81, 46.8], [6.31, 5.86, 45.53], [8.34, 5.27, 44.15], [6.37, 5.87, 40.73], [8.38, 5.31, 39.3], [6.82, 3.86, 38.01], [5.8, 0.3, 46.8], [5.29, 2.35, 45.53], [7.33, 1.76, 44.15], [5.34, 2.41, 40.79], [7.31, 1.81, 39.39], [5.76, 0.33, 38.1], [4.28, 6.45, 46.8], [3.77, 8.49, 45.53], [5.81, 7.91, 44.15], [3.76, 8.48, 40.84], [5.85, 7.9, 39.43], [4.31, 6.46, 38.11], [3.27, 2.93, 46.8], [2.76, 4.98, 45.53], [4.79, 4.4, 44.15], [2.78, 5.03, 40.79], [4.81, 4.46, 39.39], [3.24, 2.93, 38.21], [-4.33, 10.84, 46.8], [1.75, 1.47, 45.53], [3.78, 0.88, 44.15], [1.79, 1.5, 40.92], [3.81, 0.93, 39.53], [-4.3, 10.88, 38.28], [1.75, 9.08, 46.8], [1.24, 11.13, 45.53], [3.27, 10.54, 44.15], [1.21, 11.16, 40.82], [3.24, 10.55, 39.61], [1.76, 9.13, 38.13], [0.74, 5.57, 46.8], [0.23, 7.62, 45.53], [2.26, 7.03, 44.15], [0.24, 7.63, 40.75], [2.27, 7.04, 39.43], [0.72, 5.52, 38.11], [-0.28, 2.06, 46.8], [-0.79, 4.1, 45.53], [1.25, 3.52, 44.15], [-0.79, 4.13, 40.79], [1.24, 3.53, 39.48], [-0.21, 1.96, 38.27], [5.3, 9.96, 46.8], [11.38, 0.59, 45.53], [0.23, 0.01, 44.15], [11.35, 0.62, 40.92], [0.25, -0.01, 39.65], [5.32, 9.98, 38.35], [-1.8, 8.2, 46.8], [-2.31, 10.25, 45.53], [-0.28, 9.66, 44.15], [-2.26, 10.26, 40.84], [-0.26, 9.71, 39.45], [-1.78, 8.28, 38.1], [10.37, 4.69, 46.8], [-3.32, 6.74, 45.53], [-1.29, 6.15, 44.15], [-3.28, 6.72, 40.72], [-1.26, 6.16, 39.37], [10.43, 4.65, 38.0], [7.83, 7.32, 46.8], [7.32, 9.37, 45.53], [-3.82, 8.79, 44.15], [7.38, 9.34, 40.89], [-3.77, 8.79, 39.49], [7.9, 7.42, 38.06]], "largest_force_eV_per_A": 0.051}, "notes_on_the_results": {"warnings": ["Spin–orbit coupling may close or invert Bi₂Te₃'s gap, so its edges may be out by a few tenths of an eV.", "The Fermi level has reached r²SCAN's own conduction band, whose carriers hold it back, so the barriers are less sure. The edges are read just behind the relaxed atoms.", "The joined cell has rearranged, moving an atom of Bi in Bi₂Te₃ by 2.1 Å, and another search could end elsewhere.", "The crystals have begun to react or mix, and the values include that. These atoms have lost at least half of their shortest bonds to their own crystal, and are bonded to the other: 2 Bi of Bi₂Te₃ (from Te to Y).", "The comparison with measurements had no search of the whole zone, and took every spin–orbit shift from r²SCAN, so it doesn't test how the edges of Bi₂Te₃ are found here."], "why_null": "Values of electron_barrier_eV, hole_barrier_eV, interface_dipole_eV and bare_work_function_eV that aren't known to be sound are left out."}, "run_times": ["structure search with the learned potential PET-MAD and D3 (213 atoms): 353 s on 16 vCPUs (AMD EPYC).", "r²SCAN+rVV10 potentials and edges of a bulk crystal in our DFT code (5 atoms): 7 s on 16 vCPUs (AMD EPYC).", "HSE06 band edges of a bulk crystal in our DFT code (5 atoms): 10 s on 16 vCPUs (AMD EPYC).", "r²SCAN+rVV10 relaxation of a slab in our DFT code, 2 runs (135 to 213 atoms): 106 to 1,674 s each on 16 vCPUs (AMD EPYC, Intel Xeon).", "r²SCAN+rVV10 single point of a slab in our DFT code, 2 runs (135 to 213 atoms): 68 to 589 s each on 16 vCPUs (AMD EPYC, Intel Xeon).", "r²SCAN+rVV10 relaxation of a slab in our DFT code (78 atoms): 815 s on 16 vCPUs (Intel Xeon).", "r²SCAN+rVV10 single point of a slab in our DFT code (78 atoms): 79 s on 16 vCPUs (AMD EPYC).", "HSE06 band edges of Bi₂Te₃, at listed points and over the zone, in our DFT code (5 atoms): 14 s on 16 vCPUs (AMD EPYC).", "HSE06 band edges of Bi₂Te₃ over the zone, without and with spin–orbit coupling, each started from r²SCAN, in our DFT code (5 atoms): 174 s on 16 vCPUs (Intel Xeon)."]}